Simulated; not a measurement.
{"material": "I-4 Cu₂ZnGeTe₄(001) on Fd-3m ZnRh₂O₄(100)", "family": "junctions of semiconductors and insulators", "design": {"substrate": "ZnRh2O4", "film": "Cu2ZnGeTe4", "fit": 1}, "method": "One abrupt interface between two stoichiometric slabs in vacuum, at 0 K, with the film strained to the substrate. Indices are on the axes of each space group's standard setting. Each crystal was relaxed beforehand in r²SCAN+rVV10 in VASP. The learned potential PET-MAD ranked its faces and endings, and with D3 chose the arrangement, and but for magnetic metals and some other magnets set the film's thinning and inner displacements and each slab's far face, which DFT holds as they are. r²SCAN+rVV10 in our DFT code (PAW, 480 eV, dipole correction) relaxed up to 6 Å on each side of the interface, and the same atoms of each slab alone, for up to three pairs of endings. The values are those of the pair with the highest work of separation less the cost of its two cuts, which is the potential's less what the bare slabs gain in DFT. A further search with PET-MAD and D3 then tried ZnRh₂O₄(100) ending in a chessboard of its tetrahedral cations, which needs a doubled cell. Its best pair of endings was relaxed in the same way, with its next if that was within 0.5 J/m², unless the potential put them over 1.5 J/m² behind the first search's best. They're ranked against single points of the first search's leading pair on that build. In that ranking the cuts' costs are from the bare slabs' DFT energies, with the potential's allowance for one face of a slab having relaxed more than the other. Any lead of under 0.4 J/m² then counts as a tie. Band edges are those of the unstrained bulk crystals in HSE06, plus any spin–orbit shift, lined up by the atoms' potentials in each slab's middle, and followed to the interface along any field there. The spin–orbit shifts of Cu₂ZnGeTe₄ are HSE06's own, on that build. They're how far the whole zone's edges move, against the mean potential, when the coupling is turned on. The spin–orbit shifts of ZnRh₂O₄ are from r²SCAN in VASP. A bare slab's levels follow its field only until a band edge reaches the Fermi level, but the dipole follows it all the way, as the joined cell's levels do.", "check_against_measurements": {"summary": "The valence offsets were compared with published measurements on 103 pairs, whatever face was measured, and the conduction offsets on 40, many of them derived from measured gaps. They were 0.91 and 0.93 eV off (root mean square). Half of the valence offsets were within 0.38 eV, but 19 missed by over 1 eV, and the worst by 3.9 eV. Sorted afterwards, those with a face that is said to be made neutral by a partly filled plane, or with a warning of a field, did no better than predicting no change, and those with a gap of over 6 eV were about 1.2 eV off. The work and the dipole are unchecked. About a fifth of the library was added after this comparison: most of its magnets, ordered alloys and semimetals, every crystal of over 24 atoms, and those with Pr, Nd or a noble gas.", "properties": {"valence offset": {"bar": "missed, with a mean error in a change of 0.92 eV, against a bar of 0.35 and 1.76 for predicting no change", "least_change_taken_as_resolved": "0.95 eV"}, "conduction offset": {"bar": "missed, with a mean error in a change of 0.70 eV, against a bar of 0.35 and 1.42 for predicting no change", "least_change_taken_as_resolved": "0.95 eV"}}}, "known_limit": "Our DFT code often warns that a k-mesh, which is shifted off Γ, lacks the crystal's symmetry. For 107 bulk crystals with that warning, the HSE06 gaps were within 0.1 eV of VASP's. Its effect on the slabs is untested.", "warnings": ["Nothing tests how far the two crystals would react in time, or whether this interface could be grown. Other faces, endings or oxygen contents can give very different values."], "caution": "Some of these results are doubtful; see the notes after them.", "substrate": {"formula": "ZnRh2O4", "space_group": "Fd-3m", "lattice_lengths_A": [8.506, 8.506, 8.506], "face": "(100)", "cells_in_the_ending": 1, "outer_planes_before_relaxing": "RhO₂, Zn at 1.1 Å, Rh₂O₄ at 2.2 Å (the cut goes through a plane of Rh₂O₄, and leaves it partly filled, with RhO₂)", "on_the_relaxed_bare_face": "each element's outermost atom lies at a depth of 0.0 Å for O, 0.3 Å for Rh and 1.4 Å for Zn", "hse06_gap_eV": 2.92, "r2scan_rvv10_gap_without_spin_orbit_coupling_eV": 1.38, "spin_orbit_coupling_included": true, "bare_ionisation_energy_eV": 6.65, "bare_electron_affinity_eV": 3.73}, "film": {"formula": "Cu2ZnGeTe4", "space_group": "I-4", "lattice_lengths_A": [5.994, 5.994, 11.93], "face": "(001)", "cells_in_the_ending": 2, "outer_planes_before_relaxing": "CuGe, Te₄ at 1.5 Å, Cu₂Zn₂ at 3.0 Å", "on_the_relaxed_bare_face": "each element's outermost atom lies at a depth of 0.0 Å for Ge, 0.2 Å for Te, 0.4 Å for Cu and 1.7 Å for Zn", "note": "The lattice lengths are the unstrained crystal's, and the bare levels the strained film's.", "hse06_gap_eV": 0.33, "r2scan_rvv10_gap_without_spin_orbit_coupling_eV": 0.04, "spin_orbit_coupling_included": true, "bare_ionisation_energy_eV": null, "bare_electron_affinity_eV": null}, "fit": "2 cells of Cu₂ZnGeTe₄(001) on 2 of ZnRh₂O₄(100), with [110] along [001], in 72.3 Å² and 218 atoms; the film is strained by +0.3% and +0.3% in the plane and −0.4% along its normal", "values": {"valence_offset_eV": 1.14, "conduction_offset_eV": -1.45, "work_of_separation_J_per_m2": 2.13, "shortest_distance_across_A": 1.75, "interface_dipole_eV": null, "alignment": "straddling (type I), with the lower conduction edge in Cu₂ZnGeTe₄ and the higher valence edge in Cu₂ZnGeTe₄"}, "standard_errors": {"work_of_separation_J_per_m2": 0.22, "valence_offset_eV": 0.21, "conduction_offset_eV": 0.21, "interface_dipole_eV": null, "shortest_distance_across_A": 0.08}, "definitions": {"valence_offset_eV": "The film's valence edge less the substrate's.", "conduction_offset_eV": "The film's conduction edge less the substrate's.", "work_of_separation_J_per_m2": "The energy to part the interface into two relaxed slabs, with the film still strained.", "shortest_distance_across_A": "The shortest distance between an atom of the substrate and one of the film.", "interface_dipole_eV": "How far joining raises the film's levels against the substrate's, from where a common vacuum level puts them.", "standard_errors": "Rough allowances for tied endings, a field in a slab, charge in r²SCAN's bands or a semimetal's gap on the k-mesh. They aren't statistical, and leave out the method's own error."}, "search": ["the learned potential PET-MAD, with D3's dispersion, relaxed 32 placings in its first search and 32 more in its further one, and has a work of separation of 2.18 J/m² for the reported placing", "ZnRh₂O₄ ends, before relaxing and in one cell of its face, in RhO₂, Zn at 1.1 Å, Rh₂O₄ at 2.2 Å (the cut goes through a plane of Rh₂O₄, and leaves it partly filled, with RhO₂)", "Cu₂ZnGeTe₄(001) is made neutral by a partly filled outer plane, and ends, before relaxing and in 2 cells of its face, in CuGe, Te₄ at 1.5 Å, Cu₂Zn₂ at 3.0 Å"], "other_endings": null, "bonding": "shortest distance across 1.75 Å (Ge–O, the film's atom first); contacts within 1.17 times their covalent radii and 0.7 Å of both atoms' shortest: Ge–O 4.1 per nm² at 1.75–1.92 Å, Cu–O 1.4 per nm² at 1.87 Å, Zn–O 1.4 per nm² at 1.92 Å, Ge–Rh 1.4 per nm² at 2.37 Å, Te–Rh 6.9 per nm² at 2.49–2.73 Å, Te–Zn 2.8 per nm² at 2.61–3.02 Å", "structure": {"cell_A": [[6.014, 6.014, 0.0], [-6.014, 6.014, 0.0], [0.0, 0.0, 60.48]], "symbols": "O Rh O Zn O O Rh Rh O O Zn O O Rh Rh O O Zn O O Rh Rh O O Zn O O Rh Rh O O Zn O O Rh Rh O O Zn O O Rh Rh O O Zn O O Rh Rh O O Zn O O Rh Rh O O Zn O O Rh Rh O O Zn O O Rh Rh O O Zn O Rh O O Rh O Zn O O Rh Rh O O Zn O O Rh Rh O O Zn O O Rh Rh O O Zn O O Rh Rh O O Zn O O Rh Rh O O Zn O O Rh Rh O O Zn O O Rh Rh O O Zn O O Rh Rh O O Zn O O Rh Rh O O Zn O O Rh Rh O O Zn O Rh O Cu Ge Te Te Te Te Cu Zn Cu Zn Te Te Te Te Cu Ge Cu Ge Te Te Te Te Cu Zn Cu Zn Te Te Te Te Cu Ge Cu Ge Te Te Te Te Cu Zn Cu Zn Te Te Te Te Cu Ge Cu Ge Te Te Te Te Cu Zn Cu Zn Te Te Te Te Cu Ge", "substrate_atoms": 154, "positions_from_the_learned_potential_A": [[1.67, 3.44, 7.28], [0.31, 4.63, 7.62], [-1.19, 5.68, 7.73], [2.68, 2.93, 8.73], [-0.01, 7.3, 9.65], [0.01, 10.57, 9.61], [-1.49, 5.96, 9.6], [-4.57, 5.94, 9.65], [2.99, 4.58, 9.75], [-3.03, 7.33, 9.69], [-0.02, 2.85, 10.73], [-4.37, 6.02, 11.7], [-1.63, 6.02, 11.7], [-3.01, 7.51, 11.76], [3.01, 4.51, 11.77], [-1.64, 9.02, 11.85], [1.62, 3.0, 11.85], [6.0, 6.01, 12.82], [3.01, 4.39, 13.81], [-3.01, 7.63, 13.81], [1.5, 3.01, 13.89], [-1.5, 9.02, 13.89], [0.0, 1.62, 13.97], [0.0, 4.39, 13.97], [-3.01, 6.01, 14.95], [-1.39, 9.02, 15.93], [1.39, 3.01, 15.93], [-0.0, 4.51, 16.02], [0.0, 1.5, 16.02], [-4.63, 6.01, 16.1], [-1.39, 6.01, 16.1], [3.01, 3.01, 17.08], [-0.0, 7.4, 18.06], [-0.0, 10.64, 18.06], [-1.5, 6.01, 18.14], [-4.51, 6.01, 18.14], [3.01, 4.63, 18.22], [-3.01, 7.4, 18.22], [0.0, 3.01, 19.21], [-4.39, 6.01, 20.19], [-1.62, 6.01, 20.19], [-3.01, 7.52, 20.27], [3.01, 4.51, 20.27], [-1.62, 9.02, 20.35], [1.62, 3.01, 20.35], [0.0, 0.0, 21.33], [3.01, 4.39, 22.31], [-3.01, 7.63, 22.31], [1.5, 3.01, 22.39], [-1.5, 9.02, 22.39], [0.0, 1.62, 22.48], [0.0, 4.39, 22.48], [-3.01, 6.01, 23.46], [-1.39, 9.02, 24.44], [1.39, 3.01, 24.44], [-0.0, 10.53, 24.52], [-0.0, 1.5, 24.52], [-4.63, 6.01, 24.6], [-1.39, 6.01, 24.6], [3.0, 3.03, 25.61], [0.01, 7.39, 26.56], [0.0, 10.65, 26.55], [-1.51, 6.03, 26.62], [-4.51, 6.02, 26.64], [3.0, 4.62, 26.79], [-3.03, 7.42, 26.71], [0.15, 3.02, 27.72], [-4.35, 5.98, 28.68], [-1.61, 6.02, 28.63], [-3.01, 7.51, 28.78], [2.97, 4.51, 28.91], [-1.67, 9.04, 28.79], [1.67, 2.98, 28.87], [0.0, 11.97, 29.8], [-2.67, 7.34, 30.73], [-1.15, 8.64, 30.78], [-0.09, 4.56, 30.77], [1.67, 9.45, 7.28], [0.31, 10.64, 7.62], [4.83, 5.68, 7.73], [2.68, 8.94, 8.73], [-0.01, 1.28, 9.65], [0.01, 4.56, 9.61], [4.53, 5.96, 9.6], [1.45, 5.94, 9.65], [-3.02, 4.58, 9.75], [2.98, 7.33, 9.69], [-0.02, 8.86, 10.73], [1.64, 6.02, 11.7], [4.38, 6.02, 11.7], [3.0, 7.51, 11.76], [-3.01, 4.51, 11.77], [-1.64, 3.0, 11.85], [1.62, 9.02, 11.85], [-0.01, 6.01, 12.82], [-3.01, 4.39, 13.81], [3.01, 7.63, 13.81], [1.5, 9.02, 13.89], [-1.5, 3.01, 13.89], [0.0, 7.63, 13.97], [0.0, 10.41, 13.97], [3.01, 6.01, 14.95], [-1.39, 3.01, 15.93], [1.39, 9.02, 15.93], [0.0, 10.53, 16.02], [0.0, 7.52, 16.02], [1.39, 6.01, 16.1], [4.63, 6.01, 16.1], [-3.01, 3.01, 17.08], [-0.0, 1.39, 18.06], [-0.0, 4.63, 18.06], [4.51, 6.01, 18.14], [1.5, 6.01, 18.14], [-3.01, 4.63, 18.22], [3.01, 7.4, 18.22], [-0.0, 9.02, 19.21], [1.62, 6.01, 20.19], [4.39, 6.01, 20.19], [3.01, 7.52, 20.27], [-3.01, 4.51, 20.27], [-1.62, 3.01, 20.35], [1.62, 9.02, 20.35], [0.0, 6.01, 21.33], [-3.01, 4.39, 22.31], [3.01, 7.63, 22.31], [1.5, 9.02, 22.39], [-1.5, 3.01, 22.39], [0.0, 7.63, 22.48], [0.0, 10.41, 22.48], [3.01, 6.01, 23.46], [-1.39, 3.01, 24.44], [1.39, 9.02, 24.44], [-0.0, 4.51, 24.52], [0.0, 7.52, 24.52], [1.39, 6.01, 24.6], [4.63, 6.01, 24.6], [3.01, 9.0, 25.59], [-0.01, 1.38, 26.56], [-0.0, 4.64, 26.55], [4.51, 6.0, 26.66], [1.5, 6.01, 26.67], [-3.01, 4.67, 26.59], [3.02, 7.36, 26.71], [-0.08, 9.03, 27.65], [1.61, 6.06, 28.72], [4.38, 6.02, 28.71], [3.01, 7.54, 28.73], [-2.91, 4.48, 28.73], [-1.57, 2.97, 28.7], [1.64, 9.01, 28.66], [-0.05, 6.21, 29.85], [2.76, 7.99, 30.71], [-1.61, 3.34, 30.76], [0.24, 10.19, 30.73], [-5.08, 6.44, 52.11], [3.26, 3.85, 53.2], [3.51, 7.97, 52.89], [-0.05, 10.22, 52.89], [-2.85, 7.18, 53.1], [-0.34, 3.8, 52.88], [1.63, 8.88, 51.39], [4.54, 6.06, 51.4], [1.68, 2.83, 51.48], [-1.35, 5.76, 51.38], [0.16, 1.49, 49.81], [3.13, 4.35, 49.93], [0.1, 7.42, 49.94], [-2.96, 4.32, 49.84], [-1.43, 2.87, 48.37], [1.58, 5.88, 48.37], [-1.43, 8.88, 48.37], [-4.44, 5.88, 48.37], [0.02, 10.39, 46.87], [3.15, 7.37, 46.87], [0.02, 4.37, 46.87], [-2.87, 7.37, 46.87], [4.59, 5.87, 45.4], [1.59, 8.88, 45.4], [-1.42, 5.87, 45.4], [1.59, 2.87, 45.4], [-2.92, 4.43, 43.93], [0.07, 7.32, 43.93], [3.09, 4.43, 43.93], [0.07, 1.31, 43.93], [-4.44, 5.88, 42.43], [-1.43, 8.88, 42.43], [1.58, 5.88, 42.43], [-1.43, 2.87, 42.43], [3.03, 7.38, 40.93], [0.14, 10.37, 40.93], [-2.99, 7.38, 40.93], [0.14, 4.36, 40.93], [1.59, 8.88, 39.46], [4.59, 5.87, 39.46], [1.59, 2.87, 39.46], [-1.42, 5.87, 39.46], [0.08, 1.43, 37.99], [3.08, 4.32, 37.99], [0.08, 7.44, 37.99], [-2.93, 4.32, 37.99], [-1.43, 2.87, 36.49], [1.58, 5.88, 36.49], [-1.43, 8.88, 36.49], [-4.44, 5.88, 36.49], [-0.06, 10.42, 35.0], [3.25, 7.25, 35.06], [0.32, 4.11, 35.03], [-2.97, 7.51, 34.94], [4.51, 5.8, 33.34], [1.67, 8.87, 33.87], [-1.21, 5.91, 34.16], [-3.73, 8.03, 32.16], [-2.84, 4.54, 32.67], [0.1, 7.34, 32.52], [3.07, 4.53, 31.64], [-0.22, 1.44, 31.93], [0.56, 4.57, 32.53], [1.85, 9.56, 30.51]], "relaxed_positions_A": [[1.67, 3.44, 7.28], [0.31, 4.63, 7.62], [-1.19, 5.68, 7.73], [2.68, 2.93, 8.73], [-0.01, 7.3, 9.65], [0.01, 10.57, 9.61], [-1.49, 5.96, 9.6], [-4.57, 5.94, 9.65], [2.99, 4.58, 9.75], [-3.03, 7.33, 9.69], [-0.02, 2.85, 10.73], [-4.37, 6.02, 11.7], [-1.63, 6.02, 11.7], [-3.01, 7.51, 11.76], [3.01, 4.51, 11.77], [-1.64, 9.02, 11.85], [1.62, 3.0, 11.85], [6.0, 6.01, 12.82], [3.01, 4.39, 13.81], [-3.01, 7.63, 13.81], [1.5, 3.01, 13.89], [-1.5, 9.02, 13.89], [0.0, 1.62, 13.97], [0.0, 4.39, 13.97], [-3.01, 6.01, 14.95], [-1.39, 9.02, 15.93], [1.39, 3.01, 15.93], [0.0, 4.51, 16.02], [0.0, 1.5, 16.02], [-4.63, 6.01, 16.1], [-1.39, 6.01, 16.1], [3.01, 3.01, 17.08], [0.0, 7.4, 18.06], [0.0, 10.64, 18.06], [-1.5, 6.01, 18.14], [-4.51, 6.01, 18.14], [3.01, 4.63, 18.22], [-3.01, 7.4, 18.22], [0.0, 3.01, 19.21], [-4.39, 6.01, 20.19], [-1.62, 6.01, 20.19], [-3.01, 7.52, 20.27], [3.01, 4.51, 20.27], [-1.62, 9.02, 20.35], [1.62, 3.01, 20.35], [0.0, 0.0, 21.33], [3.01, 4.39, 22.31], [-3.01, 7.63, 22.31], [1.5, 3.01, 22.39], [-1.5, 9.02, 22.39], [0.0, 1.62, 22.48], [0.0, 4.39, 22.48], [-3.01, 6.01, 23.46], [-1.39, 9.02, 24.44], [1.39, 3.01, 24.44], [0.0, 10.53, 24.52], [0.0, 1.5, 24.52], [-4.63, 6.01, 24.6], [-1.39, 6.01, 24.6], [3.0, 3.03, 25.6], [0.0, 7.4, 26.56], [0.0, 10.64, 26.56], [-1.51, 6.03, 26.62], [-4.51, 6.02, 26.64], [3.0, 4.62, 26.8], [-3.03, 7.42, 26.72], [0.11, 3.01, 27.71], [-4.36, 5.99, 28.67], [-1.62, 6.04, 28.64], [-3.02, 7.53, 28.8], [2.96, 4.52, 28.91], [-1.67, 9.05, 28.83], [1.68, 2.99, 28.83], [0.0, 11.95, 29.78], [-2.67, 7.34, 30.74], [-1.14, 8.61, 30.83], [-0.08, 4.59, 30.77], [1.67, 9.45, 7.28], [0.31, 10.64, 7.62], [4.83, 5.68, 7.73], [2.68, 8.94, 8.73], [-0.01, 1.28, 9.65], [0.01, 4.56, 9.61], [4.53, 5.96, 9.6], [1.45, 5.94, 9.65], [-3.02, 4.58, 9.75], [2.98, 7.33, 9.69], [-0.02, 8.86, 10.73], [1.64, 6.02, 11.7], [4.38, 6.02, 11.7], [3.0, 7.51, 11.76], [-3.01, 4.51, 11.77], [-1.64, 3.0, 11.85], [1.62, 9.02, 11.85], [-0.01, 6.01, 12.82], [-3.01, 4.39, 13.81], [3.01, 7.63, 13.81], [1.5, 9.02, 13.89], [-1.5, 3.01, 13.89], [0.0, 7.63, 13.97], [0.0, 10.41, 13.97], [3.01, 6.01, 14.95], [-1.39, 3.01, 15.93], [1.39, 9.02, 15.93], [0.0, 10.53, 16.02], [0.0, 7.52, 16.02], [1.39, 6.01, 16.1], [4.63, 6.01, 16.1], [-3.01, 3.01, 17.08], [0.0, 1.39, 18.06], [0.0, 4.63, 18.06], [4.51, 6.01, 18.14], [1.5, 6.01, 18.14], [-3.01, 4.63, 18.22], [3.01, 7.4, 18.22], [0.0, 9.02, 19.21], [1.62, 6.01, 20.19], [4.39, 6.01, 20.19], [3.01, 7.52, 20.27], [-3.01, 4.51, 20.27], [-1.62, 3.01, 20.35], [1.62, 9.02, 20.35], [0.0, 6.01, 21.33], [-3.01, 4.39, 22.31], [3.01, 7.63, 22.31], [1.5, 9.02, 22.39], [-1.5, 3.01, 22.39], [0.0, 7.63, 22.48], [0.0, 10.41, 22.48], [3.01, 6.01, 23.46], [-1.39, 3.01, 24.44], [1.39, 9.02, 24.44], [0.0, 4.51, 24.52], [0.0, 7.52, 24.52], [1.39, 6.01, 24.6], [4.63, 6.01, 24.6], [3.01, 9.01, 25.58], [-0.01, 1.38, 26.56], [-0.01, 4.64, 26.56], [4.51, 6.0, 26.66], [1.5, 6.01, 26.66], [-3.01, 4.66, 26.62], [3.03, 7.37, 26.72], [-0.09, 9.03, 27.65], [1.61, 6.08, 28.7], [4.38, 6.02, 28.71], [3.01, 7.55, 28.75], [-2.92, 4.49, 28.74], [-1.56, 2.98, 28.77], [1.63, 9.01, 28.66], [-0.03, 6.2, 29.78], [2.77, 7.99, 30.75], [-1.62, 3.38, 30.84], [0.23, 10.18, 30.73], [-5.05, 6.46, 52.15], [3.28, 3.88, 53.25], [3.54, 8.0, 52.93], [-0.02, 10.25, 52.93], [-2.82, 7.21, 53.14], [-0.32, 3.83, 52.92], [1.65, 8.91, 51.44], [4.57, 6.09, 51.44], [1.7, 2.85, 51.52], [-1.32, 5.79, 51.43], [0.19, 1.52, 49.86], [3.16, 4.38, 49.97], [0.13, 7.45, 49.99], [-2.93, 4.35, 49.89], [-1.4, 2.9, 48.41], [1.61, 5.9, 48.42], [-1.4, 8.91, 48.41], [-4.41, 5.9, 48.42], [0.05, 10.42, 46.92], [3.17, 7.4, 46.92], [0.05, 4.4, 46.92], [-2.84, 7.4, 46.92], [4.62, 5.9, 45.44], [1.61, 8.91, 45.45], [-1.39, 5.9, 45.44], [1.61, 2.9, 45.45], [-2.9, 4.46, 43.98], [0.1, 7.35, 43.98], [3.12, 4.46, 43.98], [0.1, 1.34, 43.98], [-4.41, 5.9, 42.47], [-1.4, 8.91, 42.48], [1.61, 5.9, 42.47], [-1.4, 2.9, 42.48], [3.05, 7.41, 40.97], [0.17, 10.4, 40.97], [-2.96, 7.41, 40.97], [0.17, 4.39, 40.97], [1.61, 8.91, 39.5], [4.62, 5.9, 39.51], [1.61, 2.9, 39.5], [-1.39, 5.9, 39.51], [0.11, 1.46, 38.04], [3.11, 4.34, 38.04], [0.11, 7.47, 38.04], [-2.91, 4.34, 38.04], [-1.4, 2.9, 36.53], [1.61, 5.9, 36.53], [-1.4, 8.91, 36.53], [-4.41, 5.9, 36.53], [-0.05, 10.45, 35.03], [3.29, 7.29, 35.08], [0.34, 4.13, 35.06], [-2.93, 7.53, 34.99], [4.51, 5.81, 33.37], [1.71, 8.92, 33.86], [-1.2, 5.9, 34.17], [-3.75, 8.01, 32.18], [-2.89, 4.68, 32.67], [0.11, 7.35, 32.57], [3.11, 4.49, 31.64], [-0.21, 1.42, 31.9], [0.57, 4.55, 32.53], [1.84, 9.54, 30.5]], "largest_force_eV_per_A": 0.044}, "notes_on_the_results": {"warnings": ["Alone, the slab of ZnRh₂O₄ has states deep in its gap, as a face that isn't fully reconstructed does. Its bare levels, the dipole and the work may therefore be far from a real surface's, and so may the line-up where the crystals hardly bond.", "Cu₂ZnGeTe₄'s bare levels, and so the dipole, are those of its partly filled plane, and may be far from a real surface's. So may the line-up, where the crystals hardly bond.", "Spin–orbit coupling may close or invert Cu₂ZnGeTe₄'s gap, so its edges may be out by a few tenths of an eV.", "r²SCAN all but closes Cu₂ZnGeTe₄'s gap, so its edges are less sure.", "The joined cell has next to no gap in r²SCAN, so the offsets depend on how the states there are filled.", "The joined cell has rearranged, moving an atom of Ge in Cu₂ZnGeTe₄ by 2.8 Å, and another search could end elsewhere.", "The crystals have begun to react or mix, and the values include that. These atoms have lost at least half of their shortest bonds to their own crystal, and are bonded to the other: 1 Ge of Cu₂ZnGeTe₄ (from Te to O).", "Alone, the slab of Cu₂ZnGeTe₄ has rearranged, moving an atom of Cu by 1.7 Å. Its bare levels are that slab's, and the work is measured against it.", "Another arrangement ties with the reported one, so its values could have come first.", "The comparison with measurements had no search of the whole zone, and took every spin–orbit shift from r²SCAN, so it doesn't test how the edges of Cu₂ZnGeTe₄ are found here."], "why_null": "Values of bare_ionisation_energy_eV, bare_electron_affinity_eV, interface_dipole_eV and other_endings that aren't known to be sound are left out."}, "run_times": ["structure search with the learned potential PET-MAD and D3 (218 atoms): 625 s on 16 vCPUs (AMD EPYC).", "r²SCAN+rVV10 potentials and edges of a bulk crystal in our DFT code, 2 runs (8 to 14 atoms): 10 s each on 16 vCPUs (AMD EPYC).", "HSE06 band edges of a bulk crystal in our DFT code, 2 runs (8 to 14 atoms): 16 to 31 s each on 16 vCPUs (AMD EPYC, Intel Xeon).", "r²SCAN+rVV10 relaxation of a slab in our DFT code, 3 runs (64 to 218 atoms): 98 to 1,471 s each on 16 vCPUs (AMD EPYC, Intel Xeon).", "r²SCAN+rVV10 single point of a slab in our DFT code (218 atoms): 752 s on 60 vCPUs (Intel Xeon).", "r²SCAN+rVV10 single point of a slab in our DFT code, 2 runs (64 to 154 atoms): 127 to 179 s each on 16 vCPUs (AMD EPYC, Intel Xeon).", "structure search with the learned potential PET-MAD and D3 (218 atoms): 622 s on 16 vCPUs (AMD EPYC).", "r²SCAN+rVV10 single point of a slab in our DFT code, 3 runs (154 to 218 atoms): 104 to 1,092 s each on 32 vCPUs (AMD EPYC, Intel Xeon).", "r²SCAN+rVV10 single point of a slab in our DFT code, 3 runs (64 to 154 atoms): 80 to 340 s each on 16 vCPUs (AMD EPYC, Intel Xeon).", "potentials and band edges of a bulk crystal in our DFT code, in r²SCAN+rVV10, 2 runs (8 to 14 atoms): 4 to 16 s each on 16 vCPUs (AMD EPYC, Intel Xeon).", "r²SCAN+rVV10 relaxation of a slab in our DFT code (218 atoms): 338 s on 32 vCPUs (Intel Xeon).", "r²SCAN+rVV10 relaxation of a slab in our DFT code (154 atoms): 154 s on 16 vCPUs (AMD EPYC).", "r²SCAN+rVV10 relaxation of a slab in our DFT code (64 atoms): 264 s on 8 vCPUs (Intel Xeon).", "energies of bare slabs, with their faces cut and relaxed, in the learned potential PET-MAD with D3 (154 atoms): 64 s on 4 vCPUs (AMD EPYC).", "HSE06 band edges of ZnRh₂O₄, at listed points and over the zone, in our DFT code (14 atoms): 24 s on 16 vCPUs (Intel Xeon).", "HSE06 band edges of Cu₂ZnGeTe₄, at listed points and over the zone, in our DFT code (8 atoms): 28 s on 16 vCPUs (Intel Xeon).", "HSE06 band edges of Cu₂ZnGeTe₄ over the zone, without and with spin–orbit coupling, each started from r²SCAN, in our DFT code (8 atoms): 284 s on 16 vCPUs (Intel Xeon)."]}